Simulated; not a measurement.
{"series": "Ordered monolayers: R = octyl; bare RuO₂(110); 3.40 molecules per nm²", "what_changes": "the head", "about": "These values are gathered from the members' own records, and the series may have further members that aren't given here. A pair of members is compared in the methods that have both. The methods disagree on it if two put it in opposite orders, each by more than any stated margin, and it's otherwise too close to tell if one is within that margin. Signs are counted likewise. A percentage is null where the mean size is within the margin. Agreement between methods doesn't show that they're right.", "quantities": [{"quantity": "the energy of the equation, per molecule, in eV", "methods_and_checks": ["Plane-wave PAW DFT in VASP 6.6.1, at 0 K with no vibrations. rev-vdW-DF2 relaxed the structures, and r²SCAN+rVV10, optB88-vdW and BEEF-vdW are single points on those. These calculations missed our marks against measured monolayers, as their changes of work function are off by 69 to 87%, mostly too negative, and their energies are unchecked. A second, harder search of 55 random layers found a packing over 0.1 eV lower for 3 of them, by up to 0.3 eV (16%). It moved their changes of work function, which depend strongly on the packing, by about 0.14 eV (12%) on average, and by up to 1.6 eV."], "members": [{"member": "R–COOH → RCOO* + H*", "note": "A run with spin in rev-vdW-DF2, on the relaxations' k-points, kept 1.8 μB a cell, which the values leave out.", "rev-vdW-DF2": -2.92, "r²SCAN+rVV10": -3.11, "optB88-vdW": -3.29, "BEEF-vdW": -2.42}, {"member": "R–NH₂ → RNH₂*", "note": "A run with spin in rev-vdW-DF2, on the relaxations' k-points, kept 1.6 μB a cell, which the values leave out.", "rev-vdW-DF2": -2.48, "r²SCAN+rVV10": -2.61, "optB88-vdW": -2.81, "BEEF-vdW": -1.86}, {"member": "R–OH → RO* + H*", "note": "A run with spin in rev-vdW-DF2, on the relaxations' k-points, kept 1.0 μB a cell, which the values leave out.", "rev-vdW-DF2": -2.24, "r²SCAN+rVV10": -2.39, "optB88-vdW": -2.57, "BEEF-vdW": -1.79}, {"member": "R–PO(OH)₂ → RPO₃H* + H*", "note": "A run with spin in rev-vdW-DF2, on the relaxations' k-points, kept 1.0 μB a cell, which the values leave out.", "rev-vdW-DF2": -3.6, "r²SCAN+rVV10": -3.88, "optB88-vdW": -4.0, "BEEF-vdW": -2.85}, {"member": "R–SH → RS* + H*", "note": "A run with spin in rev-vdW-DF2, on the relaxations' k-points, kept 0.8 μB a cell, which the values leave out.", "rev-vdW-DF2": -2.65, "r²SCAN+rVV10": -2.84, "optB88-vdW": -2.95, "BEEF-vdW": -2.05}, {"member": "R–SO₃H → RSO₃* + H*", "note": "A run with spin in rev-vdW-DF2, on the relaxations' k-points, kept 1.9 μB a cell, which the values leave out.", "rev-vdW-DF2": -3.09, "r²SCAN+rVV10": -3.39, "optB88-vdW": -3.52, "BEEF-vdW": -2.51}], "agreement": {"margin": 0.1, "all methods": {"on_each_member's_sign": {"agree": 6, "disagree": 0}, "on_each_pair's_order": {"agree": 13, "disagree": 0, "too_close_to_tell": 2}}, "r²SCAN+rVV10 against rev-vdW-DF2": {"on_each_member's_sign": {"agree": 6, "disagree": 0}, "on_each_pair's_order": {"agree": 15, "disagree": 0}, "mean_difference": -0.207, "mean_absolute_difference_as_percent_of_the_mean_size": 7.3, "mean_absolute_difference_in_changes_between_members_as_percent_of_their_mean_size": 13.9}, "optB88-vdW against rev-vdW-DF2": {"on_each_member's_sign": {"agree": 6, "disagree": 0}, "on_each_pair's_order": {"agree": 15, "disagree": 0}, "mean_difference": -0.36, "mean_absolute_difference_as_percent_of_the_mean_size": 12.7, "mean_absolute_difference_in_changes_between_members_as_percent_of_their_mean_size": 10.1}, "BEEF-vdW against rev-vdW-DF2": {"on_each_member's_sign": {"agree": 6, "disagree": 0}, "on_each_pair's_order": {"agree": 13, "disagree": 0, "too_close_to_tell": 2}, "mean_difference": 0.583, "mean_absolute_difference_as_percent_of_the_mean_size": 20.6, "mean_absolute_difference_in_changes_between_members_as_percent_of_their_mean_size": 21.1}}}, {"quantity": "the change of work function, in eV", "methods_and_checks": ["Plane-wave PAW DFT in VASP 6.6.1, at 0 K with no vibrations. rev-vdW-DF2 relaxed the structures, and r²SCAN+rVV10, optB88-vdW and BEEF-vdW are single points on those. These calculations missed our marks against measured monolayers, as their changes of work function are off by 69 to 87%, mostly too negative, and their energies are unchecked. A second, harder search of 55 random layers found a packing over 0.1 eV lower for 3 of them, by up to 0.3 eV (16%). It moved their changes of work function, which depend strongly on the packing, by about 0.14 eV (12%) on average, and by up to 1.6 eV."], "members": [{"member": "R–COOH → RCOO* + H*", "note": "A run with spin in rev-vdW-DF2, on the relaxations' k-points, kept 1.8 μB a cell, which the values leave out.", "rev-vdW-DF2": -0.85, "r²SCAN+rVV10": -0.75, "optB88-vdW": -0.83, "BEEF-vdW": -0.73}, {"member": "R–NH₂ → RNH₂*", "note": "A run with spin in rev-vdW-DF2, on the relaxations' k-points, kept 1.6 μB a cell, which the values leave out.", "rev-vdW-DF2": -1.9, "r²SCAN+rVV10": -1.85, "optB88-vdW": -1.89, "BEEF-vdW": -1.86}, {"member": "R–OH → RO* + H*", "note": "A run with spin in rev-vdW-DF2, on the relaxations' k-points, kept 1.0 μB a cell, which the values leave out.", "rev-vdW-DF2": -0.66, "r²SCAN+rVV10": -0.55, "optB88-vdW": -0.63, "BEEF-vdW": -0.55}, {"member": "R–PO(OH)₂ → RPO₃H* + H*", "note": "A run with spin in rev-vdW-DF2, on the relaxations' k-points, kept 1.0 μB a cell, which the values leave out.", "rev-vdW-DF2": -0.35, "r²SCAN+rVV10": -0.2, "optB88-vdW": -0.32, "BEEF-vdW": -0.23}, {"member": "R–SH → RS* + H*", "note": "A run with spin in rev-vdW-DF2, on the relaxations' k-points, kept 0.8 μB a cell, which the values leave out.", "rev-vdW-DF2": -0.85, "r²SCAN+rVV10": -0.75, "optB88-vdW": -0.83, "BEEF-vdW": -0.76}, {"member": "R–SO₃H → RSO₃* + H*", "note": "A run with spin in rev-vdW-DF2, on the relaxations' k-points, kept 1.9 μB a cell, which the values leave out.", "rev-vdW-DF2": -0.14, "r²SCAN+rVV10": 0.02, "optB88-vdW": -0.11, "BEEF-vdW": 0.0}], "agreement": {"margin": 0.3, "all methods": {"on_each_member's_sign": {"agree": 4, "disagree": 0, "too_close_to_tell": 2}, "on_each_pair's_order": {"agree": 11, "disagree": 0, "too_close_to_tell": 4}}, "r²SCAN+rVV10 against rev-vdW-DF2": {"on_each_member's_sign": {"agree": 4, "disagree": 0, "too_close_to_tell": 2}, "on_each_pair's_order": {"agree": 11, "disagree": 0, "too_close_to_tell": 4}, "mean_difference": 0.112, "mean_absolute_difference_as_percent_of_the_mean_size": 14.1, "mean_absolute_difference_in_changes_between_members_as_percent_of_their_mean_size": 6.8}, "optB88-vdW against rev-vdW-DF2": {"on_each_member's_sign": {"agree": 5, "disagree": 0, "too_close_to_tell": 1}, "on_each_pair's_order": {"agree": 11, "disagree": 0, "too_close_to_tell": 4}, "mean_difference": 0.0233, "mean_absolute_difference_as_percent_of_the_mean_size": 2.9, "mean_absolute_difference_in_changes_between_members_as_percent_of_their_mean_size": 1.3}, "BEEF-vdW against rev-vdW-DF2": {"on_each_member's_sign": {"agree": 4, "disagree": 0, "too_close_to_tell": 2}, "on_each_pair's_order": {"agree": 11, "disagree": 0, "too_close_to_tell": 4}, "mean_difference": 0.103, "mean_absolute_difference_as_percent_of_the_mean_size": 13.1, "mean_absolute_difference_in_changes_between_members_as_percent_of_their_mean_size": 5.7}}}]}